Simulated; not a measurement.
{"subject": "Diffusion of the Ru vacancy along the coincidence interface of RuAl(110) with O-terminated α-quartz SiO2(0001)", "series": ["Vacancies, alone or with a guest, diffusing along the coincidence interface of RuAl(110) with O-terminated α-quartz SiO2(0001), in which the moving element changes", "Diffusion of the Ru vacancy along interfaces of RuAl (CsCl type), in which the liner or cap changes"], "method": "Plane-wave PAW r²SCAN, at a cutoff of 540 eV, with no spin–orbit coupling, zero-point energy, tunnelling or entropy. The periodic cell has 234 sites and one defect, 8.4 Å from its images. Its size is fixed, as are the atoms at its second interface, 13.8 Å away through the RuAl and 10.7 Å on the other side. The perfect crystal's cell has 128 sites, and meshes that are about as dense. A learned potential proposed the defect's forms and the hops between them, some of several atoms at once, from 4.5 Å into the RuAl, where heights are negative, to 1.0 Å beyond the interface. An optimiser of ours then relaxed on r²SCAN's forces the forms that might be lowest, and the forms and saddles of the lowest routes, aiming at 0.03 eV/Å, on 3 k-points and with a Gaussian smearing of 0.25 eV. Those runs had no spin. For some lesser hop it found only a path that stays under the route's top, and no saddle. Hops in which atoms pass from site to site in a ring round the cell, or that take an antisite about half its width from the rest of the defect, were left out. Each relaxed hop was traced from end to end, in steps that move no atom by more than about 1 Å, so a short one may have no points but its ends and its top. No frequencies were calculated. Each energy is a single point on 19 k-points, with a search for lower electronic states, extrapolated from a smearing of 0.15 eV. There the program solves a few k-points and interpolates to the rest, and the search's trials take a coarser mesh. The other methods are such single points on r²SCAN's deciding structures, on 19 k-points, scaled to their own volume of RuAl: PBEsol (510 eV, lengths × 0.9975) and RPBE (510 eV, lengths × 1.0131). Lengths, charges and moments are r²SCAN's. A route is a chain of hops that carries the defect on without end, at least partly along the named direction, and its migration barrier is its highest point over that defect's lowest form. Either element could hop into the vacancy, making antisites near it (up to three in the search's starts), so the defect is any such group that lacks one Ru atom, and it travels whole. Routes that need a second vacancy are left out. The clean interface has the crystal's composition, and a strongly bound defect may mean that a real one doesn't. Each migration barrier counts from the lowest state in its own cell, so where the interface binds the mover it can have a higher one than the crystal and still carry more.", "known_errors": "In random cases without a gap, a second search, twice as hard and on another potential, changed the easiest direction's value by 0.03 eV on average (2% of the mean value), and by over 0.1 eV in 4 of 32, and the other direction's by 0.02 eV on average (1% of the mean value), and by over 0.1 eV in 3 of 32. In tests, mostly of metals' grain boundaries, a new search in a cell of about twice the area changed the easiest direction's value by 0.15 eV on average (8% of the mean value), and by over 0.1 eV in 7 of 12, and the other direction's by 0.13 eV on average (6% of the mean value), and by over 0.1 eV in 3 of 11. One ordered boundary or interface at 0 K isn't a real one, which is more disordered and has many routes. ", "lab_check": "This sort missed its lab check, of activation energies along wires' interfaces. Differences between liners or caps were off by 0.39 eV, or 128% of their measured size. Real liners and caps are often amorphous, and ours are crystals.", "clean_interface": {"method": "r²SCAN", "surface_cells_of_wire_and_partner": [10, 6], "angle_between_their_shortest_lattice_vectors_deg": 0.0, "wire_strain_percent": 0, "partner_principal_strains_percent": [1.1, -1.0], "wire_thickness_A": 13.8, "partner_thickness_A": 10.7, "wire_atoms_in_a_full_layer": 20, "wire_atoms_added_at_the_interface": 12, "wires_outer_layers": [{"atoms": 12, "spacing_from_the_partners_first_layer_A": 1.12}], "pairs_across_the_interface": {"Al-O": {"shortest_A": 1.73, "within_2.24_A": {"pairs_per_nm2": 15.1, "mean_A": 1.89}}, "Al-Si": {"shortest_A": 2.64, "within_2.78_A": {"pairs_per_nm2": 0.8, "mean_A": 2.64}}, "Ru-O": {"shortest_A": 2.17, "within_2.54_A": {"pairs_per_nm2": 1.6, "mean_A": 2.18}}, "Ru-Si": {"shortest_A": 3.04, "within_3.08_A": {"pairs_per_nm2": 0.8, "mean_A": 3.04}}}, "work_of_separation_J_m2": 6.27, "parted_face": "The faces keep the interface's own arrangement or number of atoms, so they aren't both perfect.", "work_of_adhesion_against_a_perfect_face_J_m2": 5.44, "work_of_parting_one_layer_within_the_wire_J_m2": 3.55, "bonds_that_the_partners_bare_face_formed_A": {"O-O": [1.61, 1.61, 1.61, 1.61, 1.61, 1.62]}, "partner": "Every layer of it has distorted, by 0.17 to 1.03 Å.", "doubts": ["Some of these results are doubtful; see the notes after them."], "found_by": "learned potentials' searches over translations and the number of the wire's formula units, with the lowest forms relaxed in r²SCAN. The orientation and termination were chosen, and the interface was kept sharp.", "antisites": "The clean interface already has Ru on sites of the crystal's Al (2.4 to 2.6 Å from the plane). Sites here are named by their atoms in the clean cell. So a guest or vacancy in such an atom's place is really on the other sublattice, and its binding includes that antisite's removal, while the other element in its place restores the crystal's order.", "notes_on_the_results": {"doubts": ["It has an electronic state 0.10 eV a cell below the one in which it was relaxed."]}}, "doubts": ["Some of these results are doubtful; see the notes after them."], "in_the_perfect_crystal": [{"defect": "the Ru vacancy", "searched": {"PET-MAD": {"starts": 131, "forms": 74, "paths": 24}, "r²SCAN": {"forms": 8, "paths": 1}}, "forms": [{"form": "A", "emptiest_Ru_site_before_it_was_emptied": {"neighbours_A": {"Al": [2.58, 2.58, 2.58, 2.58, 2.58, 2.58, 2.58, 2.58], "Ru": [2.98, 2.98, 2.98, 2.98, 2.98, 2.98]}, "next_atom_beyond_those_A": 4.22, "Voronoi_volume_A3": 13.3}, "nearest_atom_to_that_site_now_A": 2.6, "over_the_lowest_form_eV": {"r²SCAN": 0.0}}, {"form": "B", "antisites": ["Al on Ru, 4.2 Å from the empty site", "Ru on Al, 2.6 Å from the empty site"], "element_of_the_empty_site": "Ru", "emptiest_Ru_site_before_it_was_emptied": {"neighbours_A": {"Al": [2.58, 2.58, 2.58, 2.58, 2.58, 2.58, 2.58, 2.58], "Ru": [2.98, 2.98, 2.98, 2.98, 2.98, 2.98]}, "next_atom_beyond_those_A": 4.22, "Voronoi_volume_A3": 13.3}, "nearest_atom_to_that_site_now_A": 2.35, "over_the_lowest_form_eV": {"r²SCAN": 1.75}}, {"form": "C", "antisites": ["Al on Ru, 3.0 Å from the empty site", "Ru on Al, 4.9 Å from the empty site"], "element_of_the_empty_site": "Ru", "emptiest_Ru_site_before_it_was_emptied": {"neighbours_A": {"Al": [2.58, 2.58, 2.58, 2.58, 2.58, 2.58, 2.58, 2.58], "Ru": [2.98, 2.98, 2.98, 2.98, 2.98, 2.98]}, "next_atom_beyond_those_A": 4.22, "Voronoi_volume_A3": 13.3}, "nearest_atom_to_that_site_now_A": 2.6, "over_the_lowest_form_eV": {"r²SCAN": 1.79}}, {"form": "D", "antisites": ["Al on Ru, 3.0 Å from the empty site", "Ru on Al, 2.6 Å from the empty site"], "element_of_the_empty_site": "Ru", "emptiest_Ru_site_before_it_was_emptied": {"neighbours_A": {"Al": [2.58, 2.58, 2.58, 2.58, 2.58, 2.58, 2.58, 2.58], "Ru": [2.98, 2.98, 2.98, 2.98, 2.98, 2.98]}, "next_atom_beyond_those_A": 4.22, "Voronoi_volume_A3": 13.3}, "nearest_atom_to_that_site_now_A": 2.43, "over_the_lowest_form_eV": {"r²SCAN": 1.82}}, {"form": "E", "antisites": ["Al on Ru, 3.0 Å from the empty site", "Ru on Al, 2.6 Å from the empty site"], "element_of_the_empty_site": "Ru", "emptiest_Ru_site_before_it_was_emptied": {"neighbours_A": {"Al": [2.58, 2.58, 2.58, 2.58, 2.58, 2.58, 2.58, 2.58], "Ru": [2.98, 2.98, 2.98, 2.98, 2.98, 2.98]}, "next_atom_beyond_those_A": 4.22, "Voronoi_volume_A3": 13.3}, "nearest_atom_to_that_site_now_A": 2.35, "over_the_lowest_form_eV": {"r²SCAN": 1.85}}, {"form": "F", "antisites": ["Al on Ru, 5.2 Å from the empty site", "Ru on Al, 4.9 Å from the empty site"], "element_of_the_empty_site": "Ru", "emptiest_Ru_site_before_it_was_emptied": {"neighbours_A": {"Al": [2.58, 2.58, 2.58, 2.58, 2.58, 2.58, 2.58, 2.58], "Ru": [2.98, 2.98, 2.98, 2.98, 2.98, 2.98]}, "next_atom_beyond_those_A": 4.22, "Voronoi_volume_A3": 13.3}, "nearest_atom_to_that_site_now_A": 2.41, "over_the_lowest_form_eV": {"r²SCAN": 1.91}}, {"form": "G", "antisites": ["Al on Ru, 5.2 Å from the empty site", "Ru on Al, 2.6 Å from the empty site"], "element_of_the_empty_site": "Ru", "emptiest_Ru_site_before_it_was_emptied": {"neighbours_A": {"Al": [2.58, 2.58, 2.58, 2.58, 2.58, 2.58, 2.58, 2.58], "Ru": [2.98, 2.98, 2.98, 2.98, 2.98, 2.98]}, "next_atom_beyond_those_A": 4.22, "Voronoi_volume_A3": 13.3}, "nearest_atom_to_that_site_now_A": 2.3, "over_the_lowest_form_eV": {"r²SCAN": 1.95}}, {"form": "H", "antisites": ["Al on Ru, 5.2 Å from the empty site", "Ru on Al, 2.6 Å from the empty site"], "element_of_the_empty_site": "Ru", "emptiest_Ru_site_before_it_was_emptied": {"neighbours_A": {"Al": [2.58, 2.58, 2.58, 2.58, 2.58, 2.58, 2.58, 2.58], "Ru": [2.98, 2.98, 2.98, 2.98, 2.98, 2.98]}, "next_atom_beyond_those_A": 4.22, "Voronoi_volume_A3": 13.3}, "nearest_atom_to_that_site_now_A": 2.32, "over_the_lowest_form_eV": {"r²SCAN": 2.03}}], "main_hops": [{"hop": 1, "between_forms": ["A", "A"], "atoms_that_move_A": [["Ru", 2.97]], "Ru_at_the_top": {"neighbours_A": {"Al": [2.38, 2.38, 2.38, 2.38]}, "next_atom_beyond_those_A": 3.29, "Voronoi_volume_A3": 17.7, "Bader_charge_e": -1.57}, "top_over_its_two_ends_eV": {"r²SCAN": [2.11, 2.11]}, "top_over_the_lowest_form_eV": {"r²SCAN": 2.11}}], "lowest_route_in_any_direction": {"hops_in_a_repeat": 1, "repeat_A": 2.98, "highest_hop": 1, "migration_barrier_eV": {"r²SCAN": 2.11, "PBEsol": 2.19, "RPBE": 1.96}}}], "at_the_interface": [{"defect": "the Ru vacancy", "searched": {"PET-MAD": {"starts": 799, "forms": 230, "paths": 273}, "r²SCAN": {"forms": 15, "paths": 8, "further_tops_looked_at": 3}}, "forms": [{"form": "A", "emptiest_Ru_site_before_it_was_emptied": {"height_A": -0.78, "neighbours_A": {"O": [2.19], "Ru": [2.45, 2.63, 2.88], "Al": [2.49, 2.5, 2.59, 2.71, 2.84]}, "next_atom_beyond_those_A": 3.17, "Voronoi_volume_A3": 14.9}, "nearest_atom_to_that_site_now_A": 1.77, "host_atoms_well_off_their_sites": 1, "over_the_lowest_form_eV": {"r²SCAN": 0.0}}, {"form": "B", "emptiest_Ru_site_before_it_was_emptied": {"height_A": -0.78, "neighbours_A": {"O": [2.19], "Ru": [2.45, 2.63, 2.88], "Al": [2.49, 2.5, 2.59, 2.71, 2.84]}, "next_atom_beyond_those_A": 3.17, "Voronoi_volume_A3": 14.9}, "nearest_atom_to_that_site_now_A": 2.11, "over_the_lowest_form_eV": {"r²SCAN": 0.01}}, {"form": "C", "emptiest_Ru_site_before_it_was_emptied": {"height_A": -0.78, "neighbours_A": {"O": [2.19], "Ru": [2.45, 2.63, 2.88], "Al": [2.49, 2.5, 2.59, 2.71, 2.84]}, "next_atom_beyond_those_A": 3.17, "Voronoi_volume_A3": 14.9}, "nearest_atom_to_that_site_now_A": 2.13, "over_the_lowest_form_eV": {"r²SCAN": 0.07}}, {"form": "D", "antisites": ["Al on Ru, 2.5 Å from the empty site", "Ru on Al, 5.1 Å from the empty site"], "element_of_the_empty_site": "Ru", "emptiest_Ru_site_before_it_was_emptied": {"height_A": -0.78, "neighbours_A": {"O": [2.19], "Ru": [2.45, 2.63, 2.88], "Al": [2.49, 2.5, 2.59, 2.71, 2.84]}, "next_atom_beyond_those_A": 3.17, "Voronoi_volume_A3": 14.9}, "nearest_atom_to_that_site_now_A": 2.19, "over_the_lowest_form_eV": {"r²SCAN": 0.28}}, {"form": "E", "emptiest_Ru_site_before_it_was_emptied": {"height_A": -0.78, "neighbours_A": {"O": [2.17], "Ru": [2.43, 2.46], "Al": [2.52, 2.53, 2.73]}, "next_atom_beyond_those_A": 2.88, "Voronoi_volume_A3": 15.2}, "nearest_atom_to_that_site_now_A": 2.24, "over_the_lowest_form_eV": {"r²SCAN": 0.48}}, {"form": "F", "emptiest_Ru_site_before_it_was_emptied": {"height_A": -0.78, "neighbours_A": {"O": [2.17], "Ru": [2.43, 2.46], "Al": [2.52, 2.53, 2.73]}, "next_atom_beyond_those_A": 2.88, "Voronoi_volume_A3": 15.2}, "nearest_atom_to_that_site_now_A": 2.29, "over_the_lowest_form_eV": {"r²SCAN": 0.53}}, {"form": "G", "emptiest_Ru_site_before_it_was_emptied": {"height_A": -0.78, "neighbours_A": {"O": [2.17], "Ru": [2.43, 2.46], "Al": [2.52, 2.53, 2.73]}, "next_atom_beyond_those_A": 2.88, "Voronoi_volume_A3": 15.2}, "nearest_atom_to_that_site_now_A": 2.23, "host_atoms_well_off_their_sites": 1, "over_the_lowest_form_eV": {"r²SCAN": 0.54}}, {"form": "H", "antisites": ["Al on Ru, 5.1 Å from the empty site", "Ru on Al, 2.7 Å from the empty site"], "atoms_between_sites": ["Al", "Al", "O", "O"], "element_of_the_empty_site": "Ru", "emptiest_Ru_site_before_it_was_emptied": {"height_A": -0.78, "neighbours_A": {"O": [2.19], "Ru": [2.45, 2.63, 2.88], "Al": [2.49, 2.5, 2.59, 2.71, 2.84]}, "next_atom_beyond_those_A": 3.17, "Voronoi_volume_A3": 14.9}, "nearest_atom_to_that_site_now_A": 1.76, "host_atoms_well_off_their_sites": 3, "over_the_lowest_form_eV": {"r²SCAN": 0.6}}, {"form": "I", "emptiest_Ru_site_before_it_was_emptied": {"height_A": -2.49, "neighbours_A": {"Al": [2.49, 2.55, 2.58, 2.59, 2.61, 2.65, 2.69, 2.75], "Ru": [2.75, 3.07, 3.08, 3.12]}, "next_atom_beyond_those_A": 3.7, "Voronoi_volume_A3": 14.4}, "nearest_atom_to_that_site_now_A": 2.46, "over_the_lowest_form_eV": {"r²SCAN": 2.24}}, {"form": "J", "emptiest_Ru_site_before_it_was_emptied": {"height_A": -2.57, "neighbours_A": {"Ru": [2.52, 2.54, 2.57, 2.59, 2.62, 2.62, 2.71], "Al": [2.62, 2.86, 3.03, 3.03, 3.09], "O": [3.23]}, "next_atom_beyond_those_A": 3.9, "Voronoi_volume_A3": 14.3}, "nearest_atom_to_that_site_now_A": 2.4, "over_the_lowest_form_eV": {"r²SCAN": 2.53}}, {"form": "K", "emptiest_Ru_site_before_it_was_emptied": {"height_A": -2.58, "neighbours_A": {"Al": [2.48, 2.51, 2.52, 2.56, 2.62, 2.63, 2.69], "Ru": [2.71, 2.75, 2.96, 3.03, 3.04]}, "next_atom_beyond_those_A": 3.38, "Voronoi_volume_A3": 13.6}, "nearest_atom_to_that_site_now_A": 2.41, "over_the_lowest_form_eV": {"r²SCAN": 2.66}}, {"form": "L", "emptiest_Ru_site_before_it_was_emptied": {"height_A": -2.53, "neighbours_A": {"Al": [2.4, 2.52, 2.52, 2.54, 2.55, 2.63, 2.66], "Ru": [2.65, 2.96, 3.08, 3.08, 3.09]}, "next_atom_beyond_those_A": 3.79, "Voronoi_volume_A3": 13.7}, "nearest_atom_to_that_site_now_A": 2.33, "over_the_lowest_form_eV": {"r²SCAN": 2.97}}], "main_hops": [{"hop": 1, "between_forms": ["F", "C"], "atoms_that_move_A": [["Ru", 2.52], ["Ru", 2.46], ["Ru", 2.31]], "Ru_at_the_top": {"height_A": -2.38, "neighbours_A": {"Ru": [2.27, 2.32, 2.44, 2.54], "Al": [2.75]}, "next_atom_beyond_those_A": 2.87, "Voronoi_volume_A3": 15.3, "Bader_charge_e": -0.18, "moment_muB": -0.03}, "top": "A saddle that converged only to 0.25 eV/Å.", "top_over_its_two_ends_eV": {"r²SCAN": [1.87, 2.33]}, "top_over_the_lowest_form_eV": {"r²SCAN": 2.4}}, {"hop": 2, "between_forms": ["C", "E"], "atoms_that_move_A": [["Ru", 2.42], ["Ru", 2.32], ["Ru", 2.2]], "Ru_at_the_top": {"height_A": -2.49, "neighbours_A": {"Ru": [2.32, 2.33, 2.37, 2.61, 2.89], "Al": [2.59, 2.64]}, "next_atom_beyond_those_A": 3.0, "Voronoi_volume_A3": 14.7, "Bader_charge_e": -0.38, "moment_muB": -0.0}, "top_over_its_two_ends_eV": {"r²SCAN": [2.63, 2.21]}, "top_over_the_lowest_form_eV": {"r²SCAN": 2.69}}, {"hop": 3, "between_forms": ["K", "J"], "atoms_that_move_A": [["Ru", 2.73]], "Ru_at_the_top": {"height_A": -2.71, "neighbours_A": {"Al": [2.42, 2.51, 2.63], "Ru": [2.47, 2.49]}, "next_atom_beyond_those_A": 2.96, "Voronoi_volume_A3": 17.4, "Bader_charge_e": -1.25, "moment_muB": -0.52}, "top_over_its_two_ends_eV": {"r²SCAN": [1.37, 1.5]}, "top_over_the_lowest_form_eV": {"r²SCAN": 4.03}}, {"hop": 4, "between_forms": ["K", "I"], "atoms_that_move_A": [["Ru", 2.67]], "Ru_at_the_top": {"height_A": -2.43, "neighbours_A": {"Al": [2.37, 2.37, 2.4, 2.5]}, "next_atom_beyond_those_A": 2.92, "Voronoi_volume_A3": 17.9, "Bader_charge_e": -2.68, "moment_muB": 0.02}, "top_over_its_two_ends_eV": {"r²SCAN": [1.53, 1.95]}, "top_over_the_lowest_form_eV": {"r²SCAN": 4.19}}, {"hop": 5, "between_forms": ["C", "L"], "atoms_that_move_A": [["Ru", 4.18]], "Ru_at_the_top": {"height_A": -0.96, "neighbours_A": {"Al": [2.25, 2.47, 2.54, 2.62, 2.75], "O": [2.64, 2.79]}, "next_atom_beyond_those_A": 2.97, "Voronoi_volume_A3": 16.9, "Bader_charge_e": -2.01, "moment_muB": 0.68}, "top_over_its_two_ends_eV": {"r²SCAN": [4.46, 1.56]}, "top_over_the_lowest_form_eV": {"r²SCAN": 4.53}}, {"hop": 6, "between_forms": ["L", "I"], "atoms_that_move_A": [["Ru", 3.08]], "Ru_at_the_top": {"height_A": -2.76, "neighbours_A": {"Al": [2.33, 2.35, 2.35, 2.36]}, "next_atom_beyond_those_A": 3.0, "Voronoi_volume_A3": 17.2, "Bader_charge_e": -2.34, "moment_muB": 0.28}, "top_over_its_two_ends_eV": {"r²SCAN": [2.07, 2.8]}, "top_over_the_lowest_form_eV": {"r²SCAN": 5.04}}], "lowest_route_along_[001]": {"hops_in_a_repeat": 6, "repeat_A": {"[001]": 14.91, "[1-10]": 0.0}, "highest_hop": 6, "migration_barrier_eV": {"r²SCAN": 5.04, "PBEsol": 5.07, "RPBE": 4.78}}, "lowest_route_along_[1-10]": {"hops_in_a_repeat": 3, "repeat_A": {"[001]": 0.0, "[1-10]": 8.44}, "highest_hop": 2, "migration_barrier_eV": {"r²SCAN": 2.69, "PBEsol": 2.8, "RPBE": 2.52}}}], "result": {"in the perfect crystal": {"migration_barrier_eV": {"r²SCAN": 2.11, "PBEsol": 2.19, "RPBE": 1.96}}, "along [001]": {"migration_barrier_eV": {"r²SCAN": 5.04, "PBEsol": 5.07, "RPBE": 4.78}}, "along [1-10]": {"migration_barrier_eV": {"r²SCAN": 2.69, "PBEsol": 2.8, "RPBE": 2.52}}, "segregation_energy_eV_negative_if_bound": {"r²SCAN": -2.66, "PBEsol": -2.63, "RPBE": -2.65}, "easiest_top_over_the_lowest_state_in_the_perfect_crystal_eV": {"r²SCAN": 0.03, "PBEsol": 0.17, "RPBE": -0.13}, "easiest_direction_less_the_perfect_crystal_eV": {"r²SCAN": 0.59, "PBEsol": 0.61, "RPBE": 0.56}, "agreement": "The methods agree on the sign. In r²SCAN, PBEsol and RPBE the migration barrier is higher along the interface. They span 0.05 eV, or 8% of the largest.", "with_the_segregation_energy_counted": {"about": "That difference plus the segregation energy is the change in the activation energy of the flux that this defect carries, while it's dilute and in equilibrium with the perfect crystal. A strongly bound one soon fills its sites, and then gains less. Another defect may carry more.", "easiest_direction_less_the_perfect_crystal_eV": {"r²SCAN": -2.08, "PBEsol": -2.02, "RPBE": -2.1}, "agreement": "The methods agree on the sign. In r²SCAN, PBEsol and RPBE that flux has a lower activation energy along the interface. They span 0.08 eV, or 4% of the largest."}, "log10_rates": {"about": "The common logarithm of (kT/h) exp(−E/kT), per second, with that migration barrier as E. The prefactor is assumed, and entropies and correlation are left out, so it may be off by a few powers of ten. It's for a defect that is already there.", "at_100_C": {"easiest direction": {"r²SCAN": -23.4, "PBEsol": -24.9, "RPBE": -21.1, "spread": 3.8}, "perfect crystal": {"r²SCAN": -15.6, "PBEsol": -16.7, "RPBE": -13.6, "spread": 3.1}}, "at_400_C": {"easiest direction": {"r²SCAN": -7.0, "PBEsol": -7.8, "RPBE": -5.7, "spread": 2.1}, "perfect crystal": {"r²SCAN": -2.7, "PBEsol": -3.2, "RPBE": -1.5, "spread": 1.7}}}}, "structures": {"of": "the Ru vacancy, at the interface, relaxed in r²SCAN", "cell_A": [[0.0, 8.4365, 0.0], [-14.9137, 0.0, 0.0], [-0.4803, -0.4658, 24.4985]], "interface_at_z_A": 12.25, "symbols": "Al Al Al Al Al Al Al Al Al Al Si Si Si Si Si Si O O O O O O O O O O O O Ru Ru Ru Ru Ru Ru Ru Ru Ru Ru Al Al Al Al Al Al Al Al Al Al Al Al Al Al Al Al Al Al Al Al Al Al Al Al Al Al Al Al Al Al Al Al Al Al Al Al Al Al Al Al Al Al Al Al Al Al Al Al Al Al O O O O O O O O O O O O Si Si Si Si Si Si O O O O O O O O O O O O Si Si Si Si Si Si O O O O O O O O O O O O Si Si Si Si Si Si O O O O O O O O O O O O Si Si Si Si Si Si O O O O O O O O O O O O Al Al Al Al Al Al Ru Ru Ru Ru Ru Ru Ru Ru Ru Ru Ru Ru Ru Ru Ru Ru Ru Ru Ru Ru Ru Ru Ru Ru Ru Ru Ru Ru Ru Ru Ru Ru Ru Ru Ru Ru Ru Ru Ru Ru Ru Ru Ru Ru Ru Ru Ru Ru Ru Ru Ru Ru Ru Ru Ru", "lowest_form_A": [[3.82, -7.45, 23.64], [3.66, -2.78, 23.63], [6.61, -6.88, 23.72], [6.68, -3.21, 23.64], [9.74, -7.26, 23.38], [9.58, -2.79, 23.76], [12.68, -7.21, 23.81], [12.56, -3.02, 23.34], [0.52, -7.18, 23.4], [0.78, -3.08, 23.68], [0.29, -2.57, 21.15], [5.18, -2.75, 21.06], [10.23, -2.83, 21.06], [2.67, -6.99, 21.08], [7.71, -7.05, 21.05], [12.63, -6.87, 21.21], [1.59, -2.43, 22.08], [6.38, -2.33, 22.07], [11.56, -2.48, 21.91], [3.97, -6.7, 22.0], [8.97, -6.5, 21.9], [13.91, -6.81, 22.22], [4.13, -3.53, 22.04], [9.16, -3.43, 22.13], [14.15, -3.05, 22.34], [6.81, -7.83, 22.19], [11.47, -7.27, 22.32], [1.57, -7.72, 22.04], [2.06, -0.82, 23.58], [2.19, -5.2, 23.88], [5.43, -0.89, 23.56], [4.87, -5.05, 23.5], [8.08, -0.75, 23.67], [8.36, -5.07, 23.51], [11.22, -0.86, 23.61], [11.17, -5.09, 23.8], [14.09, -0.95, 23.8], [14.11, -5.05, 23.71], [4.28, -4.55, 1.31], [4.18, -0.38, 1.16], [7.15, -4.59, 1.16], [7.14, -0.36, 1.25], [10.08, -4.56, 1.24], [10.16, -0.38, 1.2], [13.18, -4.61, 1.29], [13.05, -0.32, 1.28], [1.1, -4.53, 1.32], [1.27, -0.37, 1.26], [4.2, -2.49, 3.32], [4.17, -6.68, 3.31], [7.14, -2.46, 3.31], [7.19, -6.71, 3.28], [10.17, -2.48, 3.28], [10.12, -6.68, 3.3], [13.12, -2.47, 3.32], [13.13, -6.69, 3.3], [1.2, -2.47, 3.32], [1.23, -6.7, 3.33], [4.24, -0.37, 5.41], [4.14, -4.59, 5.41], [7.16, -0.36, 5.39], [7.22, -4.58, 5.4], [10.16, -0.34, 5.44], [10.15, -4.57, 5.37], [13.15, -0.35, 5.39], [13.11, -4.57, 5.44], [1.16, -0.37, 5.38], [1.24, -4.58, 5.46], [4.16, -6.7, 7.52], [4.22, -2.49, 7.57], [7.23, -6.69, 7.5], [7.2, -2.42, 7.52], [10.18, -6.66, 7.55], [10.17, -2.41, 7.52], [13.12, -6.64, 7.5], [13.15, -2.44, 7.56], [1.19, -6.65, 7.55], [1.18, -2.5, 7.56], [4.55, -6.9, 11.84], [4.16, -1.63, 11.58], [7.19, -5.91, 11.54], [10.15, -1.75, 11.52], [10.16, -4.54, 9.68], [10.21, -0.2, 9.42], [13.09, -4.46, 9.46], [13.15, -0.35, 9.69], [1.03, -4.52, 9.66], [7.32, -0.26, 9.72], [1.55, -3.94, 12.82], [7.35, -4.3, 12.64], [12.58, -4.45, 12.66], [4.52, -8.5, 12.76], [9.89, -8.71, 12.62], [0.34, -0.24, 12.85], [2.9, -1.83, 12.96], [7.8, -1.73, 13.23], [13.08, -1.76, 13.18], [5.88, -6.19, 12.96], [10.41, -5.95, 13.14], [-0.05, -6.01, 12.97], [3.63, -0.75, 13.95], [8.81, -0.66, 13.84], [14.04, -0.67, 13.84], [6.42, -4.91, 13.85], [11.39, -4.86, 13.76], [0.83, -4.94, 13.87], [-0.08, -3.97, 14.79], [5.3, -3.88, 14.4], [10.6, -3.54, 14.26], [2.62, -8.19, 14.66], [8.04, -7.78, 14.37], [13.11, -7.85, 14.33], [4.61, -1.44, 15.03], [9.71, -1.23, 15.07], [-0.17, -1.31, 15.16], [7.32, -5.39, 15.09], [12.17, -5.48, 15.04], [1.92, -5.7, 14.81], [0.2, -2.73, 15.8], [5.21, -2.82, 15.64], [10.31, -2.64, 15.59], [2.56, -6.92, 15.66], [7.79, -6.84, 15.66], [12.75, -6.88, 15.58], [1.76, -2.69, 16.22], [6.68, -2.6, 16.27], [11.7, -2.42, 16.39], [4.07, -6.64, 16.19], [9.15, -6.67, 16.49], [14.11, -6.56, 16.38], [4.21, -3.36, 16.79], [9.22, -3.31, 16.58], [14.22, -3.0, 17.1], [6.59, -7.4, 16.58], [11.68, -7.53, 16.59], [1.64, -7.3, 16.93], [2.76, -3.04, 17.43], [7.81, -3.06, 17.35], [12.69, -2.89, 17.58], [5.17, -7.12, 17.3], [10.32, -7.28, 17.43], [0.16, -7.08, 17.56], [2.24, -4.35, 18.21], [7.39, -4.44, 18.09], [12.26, -4.35, 18.1], [4.74, -8.51, 18.02], [9.87, -8.69, 18.06], [14.51, -8.46, 18.16], [2.83, -1.8, 18.47], [7.92, -1.9, 18.47], [12.66, -1.82, 18.79], [5.28, -5.95, 18.4], [10.56, -6.24, 18.65], [0.23, -5.98, 18.73], [3.79, -0.7, 19.17], [8.87, -0.82, 19.19], [13.65, -0.67, 19.36], [6.31, -4.97, 19.18], [11.37, -5.0, 19.26], [1.25, -4.9, 19.37], [0.4, -3.69, 20.0], [5.55, -3.71, 19.82], [10.38, -3.89, 19.84], [2.92, -7.94, 19.8], [8.01, -8.05, 19.81], [12.73, -8.0, 20.07], [4.62, -1.4, 20.36], [9.7, -1.46, 20.39], [-0.24, -1.22, 20.47], [6.99, -5.78, 20.38], [12.32, -5.47, 20.49], [2.1, -5.58, 20.55], [13.38, -5.85, 11.73], [10.13, -6.96, 11.74], [0.76, -7.3, 11.79], [12.98, -2.76, 11.76], [7.37, -2.66, 11.78], [1.41, -2.4, 11.83], [2.67, -6.61, 1.05], [2.7, -2.5, 1.18], [5.65, -6.7, 1.18], [5.67, -2.47, 1.14], [8.68, -6.71, 1.1], [8.62, -2.46, 1.18], [11.58, -6.67, 1.19], [11.68, -2.52, 1.11], [14.67, -6.73, 1.2], [14.57, -2.42, 1.15], [2.69, -4.58, 3.34], [2.72, -0.37, 3.31], [5.7, -4.6, 3.34], [5.66, -0.36, 3.3], [8.64, -4.57, 3.28], [8.67, -0.37, 3.31], [11.64, -4.59, 3.31], [11.62, -0.36, 3.32], [14.62, -4.58, 3.37], [14.63, -0.36, 3.3], [2.7, -2.46, 5.48], [2.69, -6.73, 5.46], [5.68, -2.5, 5.47], [5.69, -6.68, 5.44], [8.67, -2.46, 5.41], [8.67, -6.68, 5.42], [11.64, -2.45, 5.42], [11.64, -6.68, 5.4], [14.62, -2.47, 5.44], [14.63, -6.68, 5.44], [2.67, -0.4, 7.52], [2.76, -4.6, 7.71], [5.67, -0.37, 7.63], [5.7, -4.62, 7.5], [8.65, -0.32, 7.52], [8.67, -4.55, 7.54], [11.73, -0.33, 7.5], [11.59, -4.53, 7.51], [14.68, -0.35, 7.6], [14.64, -4.56, 7.52], [2.59, -6.59, 9.9], [2.7, -2.49, 9.69], [5.72, -6.69, 9.59], [5.73, -2.26, 9.85], [8.67, -6.58, 9.73], [7.06, -4.39, 9.54], [11.74, -6.62, 9.79], [11.62, -2.38, 9.73], [14.56, -6.66, 9.68], [14.66, -2.43, 9.83], [8.69, -2.39, 9.68], [4.0, -0.16, 9.58], [1.36, -0.35, 9.67], [2.92, -4.86, 11.44], [4.51, -4.45, 9.76]], "top_of_the_easiest_route_A": [[3.82, -7.45, 23.64], [3.66, -2.78, 23.63], [6.61, -6.88, 23.72], [6.68, -3.21, 23.64], [9.74, -7.26, 23.38], [9.58, -2.79, 23.76], [12.68, -7.21, 23.81], [12.56, -3.02, 23.34], [0.52, -7.18, 23.4], [0.78, -3.08, 23.68], [0.29, -2.57, 21.15], [5.18, -2.75, 21.06], [10.23, -2.83, 21.06], [2.67, -6.99, 21.08], [7.71, -7.05, 21.05], [12.63, -6.87, 21.21], [1.59, -2.43, 22.08], [6.38, -2.33, 22.07], [11.56, -2.48, 21.91], [3.97, -6.7, 22.0], [8.97, -6.5, 21.9], [13.91, -6.81, 22.22], [4.13, -3.53, 22.04], [9.16, -3.43, 22.13], [14.15, -3.05, 22.34], [6.81, -7.83, 22.19], [11.47, -7.27, 22.32], [1.57, -7.72, 22.04], [2.06, -0.82, 23.58], [2.19, -5.2, 23.88], [5.43, -0.89, 23.56], [4.87, -5.05, 23.5], [8.08, -0.75, 23.67], [8.36, -5.07, 23.51], [11.22, -0.86, 23.61], [11.17, -5.09, 23.8], [14.09, -0.95, 23.8], [14.11, -5.05, 23.71], [4.27, -4.55, 1.32], [4.17, -0.38, 1.16], [7.14, -4.59, 1.16], [7.13, -0.36, 1.26], [10.06, -4.56, 1.24], [10.15, -0.38, 1.19], [13.18, -4.61, 1.28], [13.05, -0.32, 1.27], [1.1, -4.53, 1.32], [1.27, -0.37, 1.26], [4.18, -2.48, 3.32], [4.15, -6.68, 3.31], [7.12, -2.46, 3.31], [7.16, -6.71, 3.29], [10.15, -2.48, 3.26], [10.1, -6.68, 3.3], [13.11, -2.46, 3.3], [13.13, -6.7, 3.28], [1.18, -2.47, 3.31], [1.23, -6.7, 3.32], [4.21, -0.37, 5.46], [4.12, -4.59, 5.44], [7.12, -0.35, 5.43], [7.16, -4.57, 5.4], [10.14, -0.34, 5.41], [10.17, -4.56, 5.3], [13.12, -0.34, 5.35], [13.1, -4.56, 5.44], [1.15, -0.37, 5.39], [1.23, -4.58, 5.49], [4.14, -6.68, 7.57], [4.16, -2.48, 7.53], [7.16, -6.69, 7.51], [7.15, -2.4, 7.49], [10.2, -6.68, 7.51], [10.17, -2.38, 7.48], [13.1, -6.63, 7.46], [13.1, -2.46, 7.54], [1.16, -6.65, 7.55], [1.14, -2.49, 7.51], [4.54, -6.86, 11.9], [3.96, -2.62, 11.85], [7.18, -5.92, 11.51], [10.01, -1.73, 11.6], [10.21, -4.5, 9.7], [10.24, -0.21, 9.42], [13.04, -4.46, 9.45], [13.1, -0.38, 9.68], [0.99, -4.61, 9.76], [7.49, -0.11, 9.68], [1.13, -3.74, 12.84], [7.4, -4.32, 12.66], [12.63, -4.48, 12.67], [4.11, -7.97, 13.14], [10.1, -8.53, 12.62], [0.4, -0.49, 12.79], [2.86, -1.86, 13.06], [8.61, -1.94, 13.01], [13.03, -1.79, 13.13], [5.99, -6.22, 12.95], [10.36, -5.83, 13.1], [-0.01, -6.12, 12.9], [3.54, -0.71, 14.02], [9.14, -0.63, 13.85], [14.07, -0.83, 13.85], [6.48, -4.96, 13.86], [11.43, -4.87, 13.77], [0.83, -4.98, 13.8], [-0.03, -4.32, 15.01], [5.37, -3.95, 14.45], [10.73, -3.54, 14.35], [2.46, -8.46, 15.01], [8.06, -7.99, 14.37], [13.28, -7.96, 14.41], [4.69, -1.47, 14.91], [9.98, -1.16, 15.11], [-0.15, -1.59, 15.09], [7.43, -5.5, 15.05], [12.18, -5.62, 14.98], [2.05, -5.84, 14.52], [0.26, -2.95, 15.83], [5.27, -2.8, 15.62], [10.45, -2.62, 15.65], [2.56, -6.96, 15.61], [7.82, -6.96, 15.62], [12.8, -6.97, 15.6], [1.83, -2.83, 16.2], [6.76, -2.58, 16.21], [11.84, -2.42, 16.44], [4.08, -6.68, 16.11], [9.18, -6.79, 16.45], [14.06, -6.56, 16.48], [4.3, -3.3, 16.81], [9.29, -3.22, 16.61], [14.33, -3.05, 17.19], [6.59, -7.47, 16.53], [11.69, -7.62, 16.58], [1.65, -7.03, 16.94], [2.83, -3.05, 17.44], [7.85, -3.03, 17.33], [12.8, -2.91, 17.64], [5.17, -7.13, 17.24], [10.35, -7.32, 17.42], [0.19, -7.01, 17.6], [2.33, -4.34, 18.28], [7.42, -4.41, 18.07], [12.32, -4.35, 18.15], [4.74, -8.49, 18.01], [9.92, -8.71, 18.1], [14.63, -8.44, 18.2], [2.83, -1.77, 18.43], [7.91, -1.88, 18.46], [12.76, -1.81, 18.83], [5.32, -5.93, 18.32], [10.58, -6.23, 18.59], [0.23, -5.93, 18.8], [3.79, -0.69, 19.16], [8.88, -0.82, 19.2], [13.72, -0.64, 19.38], [6.33, -4.97, 19.14], [11.37, -5.0, 19.26], [1.29, -4.87, 19.39], [0.42, -3.66, 19.99], [5.56, -3.72, 19.82], [10.37, -3.88, 19.83], [2.92, -7.93, 19.79], [8.02, -8.04, 19.81], [12.76, -7.97, 20.05], [4.61, -1.41, 20.35], [9.69, -1.46, 20.42], [-0.21, -1.18, 20.52], [7.0, -5.78, 20.35], [12.28, -5.47, 20.52], [2.11, -5.56, 20.59], [13.41, -5.86, 11.71], [10.23, -6.89, 11.72], [0.77, -7.4, 11.73], [12.89, -2.8, 11.73], [7.44, -2.73, 11.81], [1.21, -2.18, 11.98], [2.67, -6.61, 1.06], [2.7, -2.5, 1.18], [5.65, -6.7, 1.18], [5.67, -2.47, 1.14], [8.67, -6.71, 1.1], [8.61, -2.46, 1.18], [11.57, -6.66, 1.18], [11.67, -2.52, 1.1], [14.67, -6.73, 1.19], [14.57, -2.42, 1.14], [2.67, -4.58, 3.35], [2.71, -0.37, 3.32], [5.68, -4.6, 3.35], [5.64, -0.36, 3.32], [8.61, -4.57, 3.28], [8.64, -0.37, 3.32], [11.64, -4.58, 3.28], [11.6, -0.36, 3.3], [14.61, -4.58, 3.38], [14.62, -0.36, 3.29], [2.67, -2.46, 5.46], [2.68, -6.73, 5.48], [5.66, -2.48, 5.47], [5.65, -6.69, 5.45], [8.65, -2.46, 5.4], [8.64, -6.66, 5.42], [11.63, -2.44, 5.39], [11.63, -6.67, 5.38], [14.6, -2.46, 5.43], [14.62, -6.68, 5.42], [2.62, -0.37, 7.56], [2.72, -4.59, 7.74], [5.58, -0.36, 7.8], [5.68, -4.6, 7.52], [8.64, -0.3, 7.5], [8.74, -4.55, 7.45], [11.71, -0.33, 7.47], [11.56, -4.54, 7.49], [14.6, -0.34, 7.55], [14.61, -4.56, 7.54], [2.54, -6.71, 9.85], [2.52, -2.58, 9.7], [5.65, -6.69, 9.66], [5.73, -1.24, 10.75], [8.74, -6.54, 9.7], [7.36, -4.48, 9.42], [11.75, -6.62, 9.76], [11.52, -2.38, 9.75], [14.51, -6.68, 9.64], [14.57, -2.47, 9.78], [8.63, -2.36, 9.64], [3.74, -0.34, 9.76], [1.14, -0.44, 9.66], [3.68, -4.74, 10.54], [5.32, -3.3, 9.76]]}, "notes_on_the_results": {"doubts": ["For the Ru vacancy, at the interface: in r²SCAN, the cell without the defect is magnetic, which may be an artefact.", "For the Ru vacancy, at the interface: the final single point at its lowest form is magnetic, which lowers it by 0.09 eV in r²SCAN, and it wasn't relaxed in that state.", "For the Ru vacancy, at the interface: the final single point at its highest point along [001] is magnetic, which lowers it by 0.13 eV in r²SCAN, and it wasn't relaxed in that state.", "For the Ru vacancy, at the interface: the final single point at its highest point along [1-10] is magnetic, which lowers it by 0.08 eV in r²SCAN, and it wasn't relaxed in that state.", "For the Ru vacancy, at the interface: its highest hop along [1-10] moves 3 atoms at once, by 6.9 Å in all, in a cell only 8.4 Å wide, so its barrier may depend on that width."]}, "run_times": ["search for forms and paths on the learned potential PET-MAD (233 atoms): 26,821 s on 16 vCPUs (AMD EPYC).", "r²SCAN relaxations of forms, paths and saddles in the DFT code, 30 runs (233 atoms): 206 to 11,630 s each on 16 vCPUs (AMD EPYC, AMD EPYC 9755, Intel Xeon, Intel Xeon 6975P-C, Intel Xeon Platinum 8175M).", "search for forms and paths on the learned potential PET-MAD, 9 runs (127 to 233 atoms): 5 to 650 s each on 8 vCPUs (AMD EPYC, Intel Xeon).", "r²SCAN single point, with a search for lower electronic states, in the DFT code, 19 runs (233 to 234 atoms): 145 to 289 s each on one H100.", "PBEsol stresses of the perfect crystal, for its lattice, in the DFT code (2 atoms): 5 s on 16 vCPUs (AMD EPYC).", "PBEsol single point, with a search for lower electronic states, in the DFT code, 5 runs (233 to 234 atoms): 31 to 41 s each on one H100.", "RPBE stresses of the perfect crystal, for its lattice, in the DFT code (2 atoms): 5 s on 16 vCPUs (AMD EPYC).", "RPBE single point, with a search for lower electronic states, in the DFT code, 5 runs (233 to 234 atoms): 37 to 60 s each on one H100.", "r²SCAN relaxations of forms, paths and saddles in the DFT code, 6 runs (127 atoms): 197 to 541 s each on 8 vCPUs (AMD EPYC, Intel Xeon).", "r²SCAN single point, with a search for lower electronic states, in the DFT code, 9 runs (127 atoms): 34 to 48 s each on one H200.", "PBEsol single point, with a search for lower electronic states, in the DFT code, 2 runs (127 atoms): 21 to 22 s each on one H200.", "RPBE single point, with a search for lower electronic states, in the DFT code, 2 runs (127 atoms): 24 s each on one H200.", "r²SCAN single point, with a search for lower electronic states, in the DFT code (128 atoms): 397 s on 16 vCPUs (AMD EPYC).", "PBEsol single point, with a search for lower electronic states, in the DFT code (128 atoms): 121 s on 16 vCPUs (AMD EPYC).", "RPBE single point, with a search for lower electronic states, in the DFT code (128 atoms): 146 s on 16 vCPUs (AMD EPYC)."]}